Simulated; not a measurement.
{"series": "Adsorption of InMe3 on the hydroxylated (100) faces of Si and Ge", "what_changes": "the share of Ge", "about": "These values are gathered from the members' own records, and the series may have further members that aren't given here. A pair of members is compared in the methods that have both. The methods disagree on it if two put it in opposite orders, each by more than any stated margin, and it's otherwise too close to tell if one is within that margin. Signs are counted likewise. A percentage is null where the mean size is within the margin. Agreement between methods doesn't show that they're right.", "quantities": [{"quantity": "adsorption energy, in eV", "methods_and_checks": ["Plane-wave PAW DFT, with one adsorbate in a periodic slab's cell. A learned potential proposed the poses, r²SCAN+rVV10 relaxed the best, and the other functionals took its lowest structure, which they relaxed again on metals and left as it was elsewhere, so another form may be lower in them. Each value is for the lowest structure found in which the adsorbate stays whole, counted from the clean slab and the free adsorbate, and is negative for binding. A member that reacted in every start, or in effect in its lowest structure, is missing. Reactions weren't searched for and no barrier was calculated, so a member with no remark on a lower product may be only metastable too. Members can also differ in their cell, as each one's coverage shows, and unlike surfaces in their slab's thickness and in how fully they're ended."], "members": [{"member": "Si(100)-(2×1), with one OH and one H on each dimer, and every OH on the same side of the row", "note": "0.8 per nm²; In bonded to the surface's O at 2.36 Å; counted from a metastable form of the clean slab; its class is unchecked against measurements", "r²SCAN+rVV10": -0.91, "rev-vdW-DF2": -0.76, "RPBE-D3": -0.67, "HSE06-D3": -0.92, "ωB97M-V": -0.95}, {"member": "Si₀.₅Ge₀.₅(100), with OH on each dimer's Si and H on its Ge, on alternate sides of the row", "note": "0.8 per nm²; In bonded to the surface's O at 2.37 Å; the search also met a lower product of a reaction, at -1.43 eV in r²SCAN+rVV10; its class is unchecked against measurements", "r²SCAN+rVV10": -1.08, "rev-vdW-DF2": -0.9, "RPBE-D3": -0.84, "HSE06-D3": -1.1, "ωB97M-V": -1.08}, {"member": "Ge(100)-(2×1), with one OH and one H on each dimer, and every OH on the same side of the row", "note": "0.8 per nm²; In bonded to the surface's O at 2.31 Å; the search also met a lower product of a reaction, at -1.62 eV in r²SCAN+rVV10; its class is unchecked against measurements", "r²SCAN+rVV10": -1.08, "rev-vdW-DF2": -0.88, "RPBE-D3": -0.78, "HSE06-D3": -1.07, "ωB97M-V": -1.11}], "agreement": {"margin": 0.05, "all methods": {"on_each_member's_sign": {"agree": 3, "disagree": 0}, "on_each_pair's_order": {"agree": 2, "disagree": 0, "too_close_to_tell": 1}}, "rev-vdW-DF2 against r²SCAN+rVV10": {"on_each_member's_sign": {"agree": 3, "disagree": 0}, "on_each_pair's_order": {"agree": 2, "disagree": 0, "too_close_to_tell": 1}, "mean_difference": 0.177, "mean_absolute_difference_as_percent_of_the_mean_size": 17.3, "mean_absolute_difference_in_changes_between_members_as_percent_of_their_mean_size": 29.4}, "RPBE-D3 against r²SCAN+rVV10": {"on_each_member's_sign": {"agree": 3, "disagree": 0}, "on_each_pair's_order": {"agree": 2, "disagree": 0, "too_close_to_tell": 1}, "mean_difference": 0.26, "mean_absolute_difference_as_percent_of_the_mean_size": 25.4, "mean_absolute_difference_in_changes_between_members_as_percent_of_their_mean_size": 35.3}, "HSE06-D3 against r²SCAN+rVV10": {"on_each_member's_sign": {"agree": 3, "disagree": 0}, "on_each_pair's_order": {"agree": 2, "disagree": 0, "too_close_to_tell": 1}, "mean_difference": -0.00667, "mean_absolute_difference_as_percent_of_the_mean_size": 1.3, "mean_absolute_difference_in_changes_between_members_as_percent_of_their_mean_size": 17.6}, "ωB97M-V against r²SCAN+rVV10": {"on_each_member's_sign": {"agree": 3, "disagree": 0}, "on_each_pair's_order": {"agree": 2, "disagree": 0, "too_close_to_tell": 1}, "mean_difference": -0.0233, "mean_absolute_difference_as_percent_of_the_mean_size": 2.3, "mean_absolute_difference_in_changes_between_members_as_percent_of_their_mean_size": 23.5}}}]}